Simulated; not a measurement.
{"series": "Selective deposition: Ru(acac)₃ [tris(acetylacetonato)ruthenium] on a layer of each inhibitor on amorphous SiO₂ with 4.1 OH per nm²", "what_changes": "the inhibitor", "about": "These values are gathered from the members' own records, and the series may have further members that aren't given here. A pair of members is compared in the methods that have both. The methods disagree on it if two put it in opposite orders, each by more than any stated margin, and it's otherwise too close to tell if one is within that margin. Signs are counted likewise. A percentage is null where the mean size is within the margin. Agreement between methods doesn't show that they're right.", "quantities": [{"quantity": "the whole precursor's adsorption energy on the full layer, in eV", "methods_and_checks": ["Plane-wave PAW DFT on slabs in the DFT code. Learned potentials proposed the structures, r²SCAN+rVV10 converged them, and any other method is a single point on those. Energies have no zero-point terms. Each member has the fastest of its searched reactions, by transition-state theory at 250 °C and 10 Pa, so the sort can change along the series. A product can fall back until its by-product leaves, or until a further step uses it up, which is assumed to take a second. An H atom that splits off an arriving molecule on a metal is assumed not to return. The layer is one packing in a small periodic cell, on an ideal slab, and a missing molecule repeats in every cell. A real layer has a range of gaps, and boundaries and dirt, and can spread aside to make room. A co-reactant can also change it, as by hydrolysing a silane's remaining ligands. So these numbers don't say whether a real film grows. No barrier in a layer has been checked against a measurement. Forty cases on layers were searched again, from another seed and with twice the effort. In r²SCAN+rVV10, 76 bound states moved by 0.06 eV on average (5% of the binding), and three were lower by 0.2 to 0.9 eV. 126 reactions' tops moved by 0.15 eV (13% of their mean distance from the gas's level): 12 were lower by 0.2 to 1.3 eV, and 14 higher by 0.2 to 1.0. So the fastest rate at 250 °C moved over a hundredfold on 17 of 75 faces. Both searches share their potentials and their rules for sites, and can miss the same path. These are calculated steps on ideal slabs, and no forecast of whether or where a film grows, even where the methods agree. A rule that we built on such steps called 22 of 50 published cases of selective deposition rightly (44%), where always saying “no selectivity” gets 25."], "members": [{"member": "AcOH [acetic acid]", "r²SCAN+rVV10": -1.28, "rev-vdW-DF2": -1.08, "optB88-vdW": -1.71, "HSE06-D3(BJ)": -1.26}, {"member": "SiMe₂(NMe₂)₂ [bis(dimethylamino)dimethylsilane]", "r²SCAN+rVV10": -0.9, "rev-vdW-DF2": -0.82, "optB88-vdW": -1.21, "HSE06-D3(BJ)": -0.94}, {"member": "SiMe₃(NMe₂) [(dimethylamino)trimethylsilane]", "r²SCAN+rVV10": -0.86, "rev-vdW-DF2": -0.79, "optB88-vdW": -1.24, "HSE06-D3(BJ)": -0.96}], "agreement": {"margin": 0.1, "all methods": {"on_each_member's_sign": {"agree": 3, "disagree": 0}, "on_each_pair's_order": {"agree": 2, "disagree": 0, "too_close_to_tell": 1}}, "rev-vdW-DF2 against r²SCAN+rVV10": {"on_each_member's_sign": {"agree": 3, "disagree": 0}, "on_each_pair's_order": {"agree": 2, "disagree": 0, "too_close_to_tell": 1}, "mean_difference": 0.117, "mean_absolute_difference_as_percent_of_the_mean_size": 11.5, "mean_absolute_difference_in_changes_between_members_as_percent_of_their_mean_size": 31.0}, "optB88-vdW against r²SCAN+rVV10": {"on_each_member's_sign": {"agree": 3, "disagree": 0}, "on_each_pair's_order": {"agree": 2, "disagree": 0, "too_close_to_tell": 1}, "mean_difference": -0.373, "mean_absolute_difference_as_percent_of_the_mean_size": 36.8, "mean_absolute_difference_in_changes_between_members_as_percent_of_their_mean_size": 28.6}, "HSE06-D3(BJ) against r²SCAN+rVV10": {"on_each_member's_sign": {"agree": 3, "disagree": 0}, "on_each_pair's_order": {"agree": 2, "disagree": 0, "too_close_to_tell": 1}, "mean_difference": -0.04, "mean_absolute_difference_as_percent_of_the_mean_size": 5.3, "mean_absolute_difference_in_changes_between_members_as_percent_of_their_mean_size": 28.6}}}, {"quantity": "the energy of the fastest reaction's top on the full layer, from the reactants, in eV", "methods_and_checks": ["Plane-wave PAW DFT on slabs in the DFT code. Learned potentials proposed the structures, r²SCAN+rVV10 converged them, and any other method is a single point on those. Energies have no zero-point terms. Each member has the fastest of its searched reactions, by transition-state theory at 250 °C and 10 Pa, so the sort can change along the series. A product can fall back until its by-product leaves, or until a further step uses it up, which is assumed to take a second. An H atom that splits off an arriving molecule on a metal is assumed not to return. The layer is one packing in a small periodic cell, on an ideal slab, and a missing molecule repeats in every cell. A real layer has a range of gaps, and boundaries and dirt, and can spread aside to make room. A co-reactant can also change it, as by hydrolysing a silane's remaining ligands. So these numbers don't say whether a real film grows. No barrier in a layer has been checked against a measurement. Forty cases on layers were searched again, from another seed and with twice the effort. In r²SCAN+rVV10, 76 bound states moved by 0.06 eV on average (5% of the binding), and three were lower by 0.2 to 0.9 eV. 126 reactions' tops moved by 0.15 eV (13% of their mean distance from the gas's level): 12 were lower by 0.2 to 1.3 eV, and 14 higher by 0.2 to 1.0. So the fastest rate at 250 °C moved over a hundredfold on 17 of 75 faces. Both searches share their potentials and their rules for sites, and can miss the same path. These are calculated steps on ideal slabs, and no forecast of whether or where a film grows, even where the methods agree. A rule that we built on such steps called 22 of 50 published cases of selective deposition rightly (44%), where always saying “no selectivity” gets 25."], "members": [{"member": "AcOH [acetic acid]", "note": "O–H* + Ru(acac)₃ → O–Ru(acac)₂* + Hacac.", "r²SCAN+rVV10": 1.11, "rev-vdW-DF2": 1.38, "optB88-vdW": 0.76, "HSE06-D3(BJ)": 1.34}, {"member": "SiMe₂(NMe₂)₂ [bis(dimethylamino)dimethylsilane]", "note": "O–H* + Ru(acac)₃ → O–Ru(acac)₂* + Hacac.", "r²SCAN+rVV10": 2.24, "rev-vdW-DF2": 2.57, "optB88-vdW": 1.88, "HSE06-D3(BJ)": 2.41}, {"member": "SiMe₃(NMe₂) [(dimethylamino)trimethylsilane]", "note": "O–H* + Ru(acac)₃ → O–Ru(acac)₂* + Hacac. Its top is a constrained structure, and no saddle.", "r²SCAN+rVV10": 2.85, "rev-vdW-DF2": 3.26, "optB88-vdW": 2.6, "HSE06-D3(BJ)": 3.08}], "agreement": {"margin": 0.1, "all methods": {"on_each_member's_sign": {"agree": 3, "disagree": 0}, "on_each_pair's_order": {"agree": 3, "disagree": 0}}, "rev-vdW-DF2 against r²SCAN+rVV10": {"on_each_member's_sign": {"agree": 3, "disagree": 0}, "on_each_pair's_order": {"agree": 3, "disagree": 0}, "mean_difference": 0.337, "mean_absolute_difference_as_percent_of_the_mean_size": 16.3, "mean_absolute_difference_in_changes_between_members_as_percent_of_their_mean_size": 8.0}, "optB88-vdW against r²SCAN+rVV10": {"on_each_member's_sign": {"agree": 3, "disagree": 0}, "on_each_pair's_order": {"agree": 3, "disagree": 0}, "mean_difference": -0.32, "mean_absolute_difference_as_percent_of_the_mean_size": 15.5, "mean_absolute_difference_in_changes_between_members_as_percent_of_their_mean_size": 6.3}, "HSE06-D3(BJ) against r²SCAN+rVV10": {"on_each_member's_sign": {"agree": 3, "disagree": 0}, "on_each_pair's_order": {"agree": 3, "disagree": 0}, "mean_difference": 0.21, "mean_absolute_difference_as_percent_of_the_mean_size": 10.2, "mean_absolute_difference_in_changes_between_members_as_percent_of_their_mean_size": 3.4}}}, {"quantity": "the whole precursor's adsorption energy on the layer with one molecule missing, in eV", "methods_and_checks": ["Plane-wave PAW DFT on slabs in the DFT code. Learned potentials proposed the structures, r²SCAN+rVV10 converged them, and any other method is a single point on those. Energies have no zero-point terms. Each member has the fastest of its searched reactions, by transition-state theory at 250 °C and 10 Pa, so the sort can change along the series. A product can fall back until its by-product leaves, or until a further step uses it up, which is assumed to take a second. An H atom that splits off an arriving molecule on a metal is assumed not to return. The layer is one packing in a small periodic cell, on an ideal slab, and a missing molecule repeats in every cell. A real layer has a range of gaps, and boundaries and dirt, and can spread aside to make room. A co-reactant can also change it, as by hydrolysing a silane's remaining ligands. So these numbers don't say whether a real film grows. No barrier in a layer has been checked against a measurement. Forty cases on layers were searched again, from another seed and with twice the effort. In r²SCAN+rVV10, 76 bound states moved by 0.06 eV on average (5% of the binding), and three were lower by 0.2 to 0.9 eV. 126 reactions' tops moved by 0.15 eV (13% of their mean distance from the gas's level): 12 were lower by 0.2 to 1.3 eV, and 14 higher by 0.2 to 1.0. So the fastest rate at 250 °C moved over a hundredfold on 17 of 75 faces. Both searches share their potentials and their rules for sites, and can miss the same path. These are calculated steps on ideal slabs, and no forecast of whether or where a film grows, even where the methods agree. A rule that we built on such steps called 22 of 50 published cases of selective deposition rightly (44%), where always saying “no selectivity” gets 25."], "members": [{"member": "AcOH [acetic acid]", "r²SCAN+rVV10": -1.21, "rev-vdW-DF2": -1.03, "optB88-vdW": -1.61, "HSE06-D3(BJ)": -1.19}, {"member": "SiMe₂(NMe₂)₂ [bis(dimethylamino)dimethylsilane]", "r²SCAN+rVV10": -1.21, "rev-vdW-DF2": -1.09, "optB88-vdW": -1.71, "HSE06-D3(BJ)": -1.33}, {"member": "SiMe₃(NMe₂) [(dimethylamino)trimethylsilane]", "r²SCAN+rVV10": -0.84, "rev-vdW-DF2": -0.78, "optB88-vdW": -1.18, "HSE06-D3(BJ)": -0.95}], "agreement": {"margin": 0.1, "all methods": {"on_each_member's_sign": {"agree": 3, "disagree": 0}, "on_each_pair's_order": {"agree": 2, "disagree": 0, "too_close_to_tell": 1}}, "rev-vdW-DF2 against r²SCAN+rVV10": {"on_each_member's_sign": {"agree": 3, "disagree": 0}, "on_each_pair's_order": {"agree": 2, "disagree": 0, "too_close_to_tell": 1}, "mean_difference": 0.12, "mean_absolute_difference_as_percent_of_the_mean_size": 11.0, "mean_absolute_difference_in_changes_between_members_as_percent_of_their_mean_size": 32.4}, "optB88-vdW against r²SCAN+rVV10": {"on_each_member's_sign": {"agree": 3, "disagree": 0}, "on_each_pair's_order": {"agree": 2, "disagree": 0, "too_close_to_tell": 1}, "mean_difference": -0.413, "mean_absolute_difference_as_percent_of_the_mean_size": 38.0, "mean_absolute_difference_in_changes_between_members_as_percent_of_their_mean_size": 43.2}, "HSE06-D3(BJ) against r²SCAN+rVV10": {"on_each_member's_sign": {"agree": 3, "disagree": 0}, "on_each_pair's_order": {"agree": 2, "disagree": 0, "too_close_to_tell": 1}, "mean_difference": -0.07, "mean_absolute_difference_as_percent_of_the_mean_size": 7.7, "mean_absolute_difference_in_changes_between_members_as_percent_of_their_mean_size": 37.8}}}, {"quantity": "the energy of the fastest reaction's top on the layer with one molecule missing, from the reactants, in eV", "methods_and_checks": ["Plane-wave PAW DFT on slabs in the DFT code. Learned potentials proposed the structures, r²SCAN+rVV10 converged them, and any other method is a single point on those. Energies have no zero-point terms. Each member has the fastest of its searched reactions, by transition-state theory at 250 °C and 10 Pa, so the sort can change along the series. A product can fall back until its by-product leaves, or until a further step uses it up, which is assumed to take a second. An H atom that splits off an arriving molecule on a metal is assumed not to return. The layer is one packing in a small periodic cell, on an ideal slab, and a missing molecule repeats in every cell. A real layer has a range of gaps, and boundaries and dirt, and can spread aside to make room. A co-reactant can also change it, as by hydrolysing a silane's remaining ligands. So these numbers don't say whether a real film grows. No barrier in a layer has been checked against a measurement. Forty cases on layers were searched again, from another seed and with twice the effort. In r²SCAN+rVV10, 76 bound states moved by 0.06 eV on average (5% of the binding), and three were lower by 0.2 to 0.9 eV. 126 reactions' tops moved by 0.15 eV (13% of their mean distance from the gas's level): 12 were lower by 0.2 to 1.3 eV, and 14 higher by 0.2 to 1.0. So the fastest rate at 250 °C moved over a hundredfold on 17 of 75 faces. Both searches share their potentials and their rules for sites, and can miss the same path. These are calculated steps on ideal slabs, and no forecast of whether or where a film grows, even where the methods agree. A rule that we built on such steps called 22 of 50 published cases of selective deposition rightly (44%), where always saying “no selectivity” gets 25."], "members": [{"member": "AcOH [acetic acid]", "note": "O–H* + Ru(acac)₃ → O–Ru(acac)₂* + Hacac. Its top is a constrained structure, and no saddle.", "r²SCAN+rVV10": 0.49, "rev-vdW-DF2": 0.74, "optB88-vdW": 0.1, "HSE06-D3(BJ)": 0.54}, {"member": "SiMe₂(NMe₂)₂ [bis(dimethylamino)dimethylsilane]", "note": "O–H* + Ru(acac)₃ → O–Ru(acac)₂* + Hacac.", "r²SCAN+rVV10": 0.12, "rev-vdW-DF2": 0.26, "optB88-vdW": -0.43, "HSE06-D3(BJ)": 0.0}, {"member": "SiMe₃(NMe₂) [(dimethylamino)trimethylsilane]", "note": "O–H* + Ru(acac)₃ → O–Ru(acac)₂* + Hacac. Its top is a constrained structure, and no saddle.", "r²SCAN+rVV10": 0.86, "rev-vdW-DF2": 1.23, "optB88-vdW": 0.6, "HSE06-D3(BJ)": 1.07}], "agreement": {"margin": 0.1, "all methods": {"on_each_member's_sign": {"agree": 1, "disagree": 1, "too_close_to_tell": 1}, "on_each_pair's_order": {"agree": 3, "disagree": 0}}, "rev-vdW-DF2 against r²SCAN+rVV10": {"on_each_member's_sign": {"agree": 3, "disagree": 0}, "on_each_pair's_order": {"agree": 3, "disagree": 0}, "mean_difference": 0.253, "mean_absolute_difference_as_percent_of_the_mean_size": 51.7, "mean_absolute_difference_in_changes_between_members_as_percent_of_their_mean_size": 31.1}, "optB88-vdW against r²SCAN+rVV10": {"on_each_member's_sign": {"agree": 1, "disagree": 1, "too_close_to_tell": 1}, "on_each_pair's_order": {"agree": 3, "disagree": 0}, "mean_difference": -0.4, "mean_absolute_difference_as_percent_of_the_mean_size": 81.6, "mean_absolute_difference_in_changes_between_members_as_percent_of_their_mean_size": 39.2}, "HSE06-D3(BJ) against r²SCAN+rVV10": {"on_each_member's_sign": {"agree": 2, "disagree": 0, "too_close_to_tell": 1}, "on_each_pair's_order": {"agree": 3, "disagree": 0}, "mean_difference": 0.0467, "mean_absolute_difference_as_percent_of_the_mean_size": 25.9, "mean_absolute_difference_in_changes_between_members_as_percent_of_their_mean_size": 44.6}}}]}